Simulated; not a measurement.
{"formula": "BaSrSiO4", "space_group": "P2_12_12_1", "property": "phonon spectrum", "method": {"name": "harmonic phonons by finite displacements in r²SCAN", "program": "The DFT code for the forces and phonopy 4.13 for the interpolation, with our own scripts for the force constants and sums", "known_error": "In our tests of r²SCAN on insulators without moments, the highest optical frequency at Γ, without any longitudinal shift, was typically 1.3% from the measured one (91 crystals) and the entropy at 298 K 1.2% (62), with nine in ten within about 6 and 4%, but one soft polar mode was 30% too low."}, "notes": ["The force constants are from frozen waves at 8 distinct wavevectors, on a superlattice that is at least 11 Å across.", "The LO–TO splitting is from Born charges and ε∞ found by perturbation theory with r²SCAN.", "The optical frequencies at Γ are without the shift of the longitudinal modes.", "The sums over the modes are given whether or not the crystal survives to each temperature, and leave out anharmonicity and thermal expansion.", "An instability between the calculated wavevectors could be missed, as could a weak one to a uniform strain.", "The Debye temperature is that of a Debye spectrum with the same mean frequency, and can lie far from the usual one, which rests on the sound waves.", "The dispersion's lines are in the reciprocal axes of the conventional cell, and run from Γ up to the wave that doubles the primitive cell. A point with * is interpolated, which is least sure for the lowest branches, and can make a real mode imaginary. At ζ = 0 the longitudinal modes have their shift for that direction.", "Wavevectors q are in the reciprocal axes of the conventional cell.", "The remaining notes are on the crystal's structure and ground state.", "The gap in r²SCAN is typically 20 to 30% too narrow, by our tests."], "values": {"has_imaginary_modes": false, "highest_frequency_cm-1": 1005, "optical_frequencies_at_gamma_cm-1": [68, 74, 75, 84, 84, 85, 86, 99, 100, 107, 111, 117, 119, 121, 122, 124, 125, 130, 134, 136, 136, 149, 150, 150, 160, 162, 162, 164, 173, 174, 178, 181, 183, 188, 189, 199, 201, 206, 208, 209, 216, 219, 227, 238, 253, 336, 343, 353, 359, 364, 384, 385, 394, 476, 481, 486, 487, 495, 498, 504, 505, 516, 518, 523, 533, 827, 831, 833, 833, 867, 875, 882, 885, 885, 887, 891, 931, 936, 942, 947, 950], "highest_longitudinal_frequency_at_gamma_cm-1": 1005, "frequencies_at_zone_boundary_cm-1": {"q = (0, 0, 1/2)": [46, 46, 48, 48, 80, 80, 85, 85, 92, 92, 95, 95, 114, 114, 117, 117, 118, 118, 127, 127, 136, 136, 140, 140, 155, 155, 158, 158, 163, 163, 168, 168, 172, 172, 186, 186, 190, 190, 197, 197, 208, 208, 210, 210, 226, 226, 283, 283, 339, 339, 360, 360, 371, 371, 392, 392, 479, 479, 489, 489, 500, 500, 509, 509, 512, 512, 534, 534, 829, 829, 833, 833, 876, 876, 883, 883, 887, 887, 935, 935, 939, 939, 952, 952], "q = (0, 1/2, 0)": [59, 59, 60, 60, 85, 85, 89, 89, 94, 94, 106, 106, 113, 113, 119, 119, 123, 123, 124, 124, 136, 136, 143, 143, 155, 155, 156, 156, 167, 167, 169, 169, 172, 172, 184, 184, 194, 194, 196, 196, 204, 204, 212, 212, 247, 247, 271, 271, 346, 346, 353, 353, 371, 371, 391, 391, 478, 478, 490, 490, 495, 495, 502, 502, 513, 513, 525, 525, 832, 832, 833, 833, 871, 871, 884, 884, 887, 887, 909, 909, 952, 952, 985, 985], "q = (1/2, 0, 0)": [65, 65, 66, 66, 79, 79, 85, 85, 91, 91, 98, 98, 112, 112, 116, 116, 120, 120, 136, 136, 140, 140, 150, 150, 154, 154, 167, 167, 172, 172, 181, 181, 183, 183, 201, 201, 204, 204, 212, 212, 216, 216, 219, 219, 224, 224, 241, 241, 346, 346, 358, 358, 379, 379, 392, 392, 480, 480, 492, 492, 500, 500, 513, 513, 520, 520, 526, 526, 829, 829, 831, 831, 871, 871, 875, 875, 901, 901, 928, 928, 936, 936, 963, 963], "q = (1/2, 0, 1/2)": [66, 66, 73, 73, 80, 80, 84, 84, 88, 88, 99, 99, 109, 109, 112, 112, 118, 118, 133, 133, 134, 134, 151, 151, 155, 155, 162, 162, 168, 168, 184, 184, 187, 187, 198, 198, 204, 204, 206, 206, 212, 212, 224, 224, 236, 236, 244, 244, 348, 348, 351, 351, 383, 383, 389, 389, 479, 479, 491, 491, 501, 501, 513, 513, 523, 523, 524, 524, 828, 828, 831, 831, 869, 869, 875, 875, 902, 902, 929, 929, 935, 935, 964, 964], "q = (0, 1/2, 1/2)": [69, 69, 75, 75, 78, 78, 80, 80, 101, 101, 107, 107, 110, 110, 116, 116, 127, 127, 134, 134, 139, 139, 147, 147, 156, 156, 159, 159, 166, 166, 168, 168, 172, 172, 183, 183, 184, 184, 200, 200, 201, 201, 211, 211, 252, 252, 261, 261, 349, 349, 353, 353, 373, 373, 391, 391, 478, 478, 489, 489, 498, 498, 499, 499, 518, 518, 519, 519, 832, 832, 832, 832, 879, 879, 883, 883, 889, 889, 905, 905, 954, 954, 979, 979], "q = (1/2, 1/2, 0)": [74, 74, 79, 79, 90, 90, 90, 90, 99, 99, 103, 103, 114, 114, 122, 122, 135, 135, 139, 139, 146, 146, 149, 149, 165, 165, 166, 166, 180, 180, 181, 181, 185, 185, 188, 188, 200, 200, 202, 202, 209, 209, 217, 217, 238, 238, 240, 240, 355, 355, 360, 360, 383, 383, 387, 387, 483, 483, 484, 484, 493, 493, 499, 499, 516, 516, 526, 526, 829, 829, 831, 831, 872, 872, 873, 873, 913, 913, 920, 920, 950, 950, 963, 963], "q = (1/2, 1/2, 1/2)": [79, 79, 79, 79, 91, 91, 91, 91, 95, 95, 95, 95, 118, 118, 118, 118, 136, 136, 136, 136, 144, 144, 144, 144, 167, 167, 167, 167, 178, 178, 178, 178, 187, 187, 187, 187, 203, 203, 203, 203, 212, 212, 212, 212, 245, 245, 245, 245, 357, 357, 357, 357, 383, 383, 383, 383, 485, 485, 485, 485, 497, 497, 497, 497, 520, 520, 520, 520, 830, 830, 830, 830, 872, 872, 872, 872, 916, 916, 916, 916, 958, 958, 958, 958]}, "dispersion_cm-1": {"(ζ, 0, 0)": {"ζ = 0": [0, 0, 0, 68, 74, 75, 84, 84, 86, 86, 99, 101, 107, 111, 117, 119, 122, 124, 124, 125, 134, 136, 136, 141, 149, 150, 152, 161, 161, 162, 168, 173, 174, 181, 183, 187, 189, 199, 201, 206, 208, 209, 216, 219, 226, 237, 253, 286, 336, 345, 353, 359, 364, 384, 385, 394, 476, 486, 487, 495, 498, 500, 505, 506, 516, 518, 523, 536, 827, 831, 833, 834, 867, 875, 882, 885, 887, 888, 931, 936, 942, 943, 947, 967], "ζ = 1/4*": [41, 42, 61, 75, 75, 80, 81, 84, 87, 92, 95, 101, 106, 109, 115, 116, 121, 123, 133, 133, 137, 140, 145, 145, 154, 158, 160, 163, 165, 171, 173, 181, 182, 185, 185, 188, 195, 204, 205, 207, 210, 213, 216, 220, 221, 229, 237, 273, 342, 349, 350, 366, 368, 383, 383, 395, 478, 483, 490, 492, 498, 502, 507, 511, 515, 522, 523, 532, 827, 830, 831, 833, 867, 874, 881, 881, 892, 897, 929, 933, 936, 939, 955, 967], "ζ = 1/2": [65, 65, 66, 66, 79, 79, 85, 85, 91, 91, 98, 98, 112, 112, 116, 116, 120, 120, 136, 136, 140, 140, 150, 150, 154, 154, 167, 167, 172, 172, 181, 181, 183, 183, 201, 201, 204, 204, 212, 212, 216, 216, 219, 219, 224, 224, 241, 241, 346, 346, 358, 358, 379, 379, 392, 392, 480, 480, 492, 492, 500, 500, 513, 513, 520, 520, 526, 526, 829, 829, 831, 831, 871, 871, 875, 875, 901, 901, 928, 928, 936, 936, 963, 963]}, "(0, ζ, 0)": {"ζ = 0": [0, 0, 0, 68, 74, 75, 84, 84, 85, 87, 99, 100, 107, 111, 117, 119, 121, 122, 124, 125, 130, 135, 136, 136, 149, 150, 150, 160, 162, 162, 164, 173, 174, 178, 183, 188, 189, 191, 201, 206, 208, 209, 216, 219, 227, 238, 251, 308, 336, 343, 353, 359, 364, 384, 385, 394, 476, 481, 486, 495, 496, 498, 504, 507, 518, 523, 527, 533, 828, 831, 833, 833, 867, 875, 885, 885, 887, 887, 891, 936, 942, 947, 950, 1005], "ζ = 1/4*": [32, 33, 64, 72, 75, 84, 85, 87, 87, 88, 97, 102, 113, 114, 115, 118, 119, 122, 122, 130, 130, 133, 137, 143, 151, 154, 158, 161, 164, 164, 165, 168, 175, 177, 184, 186, 187, 194, 197, 202, 204, 207, 215, 215, 236, 247, 252, 297, 339, 345, 351, 360, 367, 377, 385, 396, 477, 480, 487, 493, 494, 497, 504, 505, 511, 519, 525, 530, 830, 831, 834, 834, 868, 874, 883, 885, 887, 887, 897, 925, 948, 950, 962, 1001], "ζ = 1/2": [59, 59, 60, 60, 85, 85, 89, 89, 94, 94, 106, 106, 113, 113, 119, 119, 123, 123, 124, 124, 136, 136, 143, 143, 155, 155, 156, 156, 167, 167, 169, 169, 172, 172, 184, 184, 194, 194, 196, 196, 204, 204, 212, 212, 247, 247, 271, 271, 346, 346, 353, 353, 371, 371, 391, 391, 478, 478, 490, 490, 495, 495, 502, 502, 513, 513, 525, 525, 832, 832, 833, 833, 871, 871, 884, 884, 887, 887, 909, 909, 952, 952, 985, 985]}, "(0, 0, ζ)": {"ζ = 0": [0, 0, 0, 68, 74, 75, 84, 84, 85, 86, 99, 100, 107, 113, 117, 119, 121, 124, 125, 130, 131, 134, 136, 136, 149, 150, 150, 160, 161, 162, 164, 174, 178, 181, 182, 185, 188, 199, 201, 202, 206, 208, 216, 219, 227, 238, 253, 301, 336, 343, 353, 359, 364, 384, 385, 395, 476, 481, 487, 492, 495, 504, 505, 510, 516, 523, 524, 533, 827, 832, 833, 833, 867, 882, 883, 885, 885, 891, 931, 936, 938, 942, 950, 953], "ζ = 1/4*": [24, 26, 46, 63, 65, 78, 83, 89, 89, 91, 98, 98, 110, 114, 117, 119, 120, 122, 126, 130, 132, 134, 137, 141, 150, 153, 156, 158, 162, 162, 165, 170, 176, 179, 183, 184, 188, 198, 199, 201, 207, 207, 211, 219, 221, 234, 266, 296, 337, 341, 356, 360, 366, 379, 389, 394, 477, 481, 488, 491, 496, 502, 506, 510, 515, 515, 530, 534, 827, 831, 833, 833, 870, 881, 883, 884, 886, 889, 933, 936, 938, 941, 951, 953], "ζ = 1/2": [46, 46, 48, 48, 80, 80, 85, 85, 92, 92, 95, 95, 114, 114, 117, 117, 118, 118, 127, 127, 136, 136, 140, 140, 155, 155, 158, 158, 163, 163, 168, 168, 172, 172, 186, 186, 190, 190, 197, 197, 208, 208, 210, 210, 226, 226, 283, 283, 339, 339, 360, 360, 371, 371, 392, 392, 479, 479, 489, 489, 500, 500, 509, 509, 512, 512, 534, 534, 829, 829, 833, 833, 876, 876, 883, 883, 887, 887, 935, 935, 939, 939, 952, 952]}}, "density_of_states": {"bin_width_cm-1": 100, "percent_of_modes": [13, 33, 12, 10, 7, 7, 0, 0, 11, 8, 0]}, "mean_frequency_cm-1": 363, "mean_frequency_by_element_cm-1": {"Ba": 105, "Sr": 139, "Si": 590, "O": 426}, "debye_temperature_of_the_mean_frequency_K": 696, "widest_gap_cm-1": 291, "branch_groups": [{"branches": 48, "range_cm-1": [0, 308], "kinetic_energy_percent": {"O": 43, "Ba": 25, "Sr": 25}}, {"branches": 8, "range_cm-1": [336, 396], "kinetic_energy_percent": {"O": 98}}, {"branches": 12, "range_cm-1": [476, 536], "kinetic_energy_percent": {"O": 75, "Si": 24}}, {"branches": 4, "range_cm-1": [827, 834], "kinetic_energy_percent": {"O": 96}}, {"branches": 12, "range_cm-1": [867, 1005], "kinetic_energy_percent": {"O": 56, "Si": 44}}], "zero_point_energy_meV_per_atom": 67.5, "vibrational_free_energy_meV_per_atom": {"50 K": 67, "100 K": 65, "200 K": 53, "298 K": 33, "600 K": -64, "1000 K": -247}, "vibrational_entropy_J_per_K_mol_atoms": {"50 K": 2.0, "100 K": 7.0, "200 K": 16.1, "298 K": 23.0, "600 K": 37.7, "1000 K": 49.7}, "isochoric_heat_capacity_J_per_K_mol_atoms": {"50 K": 4.5, "100 K": 10.2, "200 K": 15.8, "298 K": 18.9, "600 K": 22.8, "1000 K": 24.1}, "isochoric_specific_heat_at_298_K_J_per_g_K": 0.417, "mean_on_site_force_constant_N_per_m": {"Ba": 108, "Sr": 114, "Si": 739, "O": 242}, "rms_displacement_along_one_axis_at_298_K_Å": {"Ba": 0.084, "Sr": 0.081, "Si": 0.068, "O": 0.1}, "rms_displacement_along_one_axis_at_0_K_Å": {"Ba": 0.036, "Sr": 0.04, "Si": 0.041, "O": 0.062}, "rms_displacement_by_axis_at_298_K_Å": {"Ba": {"a": 0.085, "b": 0.078, "c": 0.089}, "Sr": {"a": 0.088, "b": 0.077, "c": 0.079}, "Si": {"a": 0.069, "b": 0.068, "c": 0.068}, "O": {"a": 0.102, "b": 0.099, "c": 0.101}}}, "structure": {"cell": {"a": 5.754, "b": 7.335, "c": 9.818}, "sites": [["Ba", "4a", 0.0119, 0.0877, 0.4147], ["Sr", "4a", 0.0152, 0.2508, 0.8031], ["Si", "4a", 0.0152, 0.5261, 0.419], ["O", "4a", 0.0072, 0.4335, 0.5717], ["O", "4a", 0.0622, 0.7434, 0.4304], ["O", "4a", 0.228, 0.9759, 0.1593], ["O", "4a", 0.2345, 0.4371, 0.3357]], "relaxed_in": "r²SCAN", "starting_structure": "a guess, made by putting other elements into another crystal's structure, and relaxing or resizing it with learned potentials"}, "ground_state": {"method": "r²SCAN", "program": "dft", "energy_above_hull_meV_per_atom": 0, "magnetic_order": "none"}, "notes_on_the_results": {"notes": ["The zone's boundary is listed only where a wave doubles the cell. The softest mode there has 50% of its kinetic energy on Ba, 23% on Sr and 19% on O, and moves the atoms mostly along b."]}, "run_times": {"this_property": ["r²SCAN single point (28 atoms, 32 k-points): 46 s on 4 vCPUs (Intel Xeon).", "r²SCAN single point, 189 runs: from 6 s (28 atoms, 32 k-points) to 36 s (56 atoms, 16 k-points) on 16 vCPUs (AMD EPYC), summing to 56 min.", "r²SCAN DFPT permittivity and Born charges with their ground state (28 atoms, 24 k-points, further k-points of its own for the field's response): 28 s on 16 vCPUs (AMD EPYC).", "phonopy, phonon spectrum and thermal properties from given force constants (28 atoms): 6 s on 4 vCPUs (AMD EPYC).", "phonopy, phonon density of states from given force constants (28 atoms): 3 s on 4 vCPUs (AMD EPYC).", "phonopy, phonon dispersion from given force constants (28 atoms): 2 s on 4 vCPUs (AMD EPYC).", "Together these used 15 vCPU-hours."]}}